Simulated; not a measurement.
{"series": "The slip by 1/6[1 1 -2] on (1 1 1) in fcc Pd, by biaxial strain", "what_changes": "the biaxial strain", "about": "These values are gathered from the members' own records, and the series may have further members that aren't given here. A pair of members is compared in the methods that have both. The methods disagree on it if two put it in opposite orders, each by more than any stated margin, and it's otherwise too close to tell if one is within that margin. Signs are counted likewise. A percentage is null where the mean size is within the margin. Agreement between methods doesn't show that they're right.", "quantities": [{"quantity": "the highest energy on the straight path, in mJ/m²", "methods_and_checks": [{"for": ["−2% of biaxial strain", "+2% of biaxial strain"], "about": "r²SCAN relaxed a member in the DFT code, with plane waves and PAW, and any other functional is a single point on that structure, scaled to its own volume but for HSE06 and TASK. The strain lies in the fault's plane, and the crystal is free along the normal. The energy of slip hasn't been checked against measurements. The effect of strain or of carriers hasn't been checked against measurements."}, {"for": ["none"], "about": "r²SCAN relaxed a member in the DFT code, with plane waves and PAW, and any other functional is a single point on that structure, scaled to its own volume but for HSE06 and TASK. The energy of slip hasn't been checked against measurements."}], "members": [{"member": "−2% of biaxial strain", "r2SCAN": 194.0, "PBEsol": 218.0, "RPBE": 169.0, "LDA": 231.0}, {"member": "none", "r2SCAN": 229.0, "PBEsol": 254.0, "RPBE": 195.0, "LDA": 271.0}, {"member": "+2% of biaxial strain", "r2SCAN": 263.0, "PBEsol": 289.0, "RPBE": 221.0, "LDA": 311.0}], "agreement": {"margin": 5.0, "all methods": {"on_each_member's_sign": {"agree": 3, "disagree": 0}, "on_each_pair's_order": {"agree": 3, "disagree": 0}}, "PBEsol against r2SCAN": {"on_each_member's_sign": {"agree": 3, "disagree": 0}, "on_each_pair's_order": {"agree": 3, "disagree": 0}, "mean_difference": 25.0, "mean_absolute_difference_as_percent_of_the_mean_size": 10.9, "mean_absolute_difference_in_changes_between_members_as_percent_of_their_mean_size": 2.9}, "RPBE against r2SCAN": {"on_each_member's_sign": {"agree": 3, "disagree": 0}, "on_each_pair's_order": {"agree": 3, "disagree": 0}, "mean_difference": -33.7, "mean_absolute_difference_as_percent_of_the_mean_size": 14.7, "mean_absolute_difference_in_changes_between_members_as_percent_of_their_mean_size": 24.6}, "LDA against r2SCAN": {"on_each_member's_sign": {"agree": 3, "disagree": 0}, "on_each_pair's_order": {"agree": 3, "disagree": 0}, "mean_difference": 42.3, "mean_absolute_difference_as_percent_of_the_mean_size": 18.5, "mean_absolute_difference_in_changes_between_members_as_percent_of_their_mean_size": 15.9}}}]}